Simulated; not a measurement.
{"formula": "Fr2RbCmCl6", "space_group": "Fm-3m", "property": "magnetic ground state among collinear orders", "method": {"name": "r²SCAN+rVV10", "program": "dft", "known_error": "On compounds of Ce, Yb and the actinides in our tests, it told rightly whether a magnet has a net moment or is an antiferromagnet in 29 of 41, and gave moments to 30 of 43 that have no magnetic order."}, "notes": ["The moments are spins alone, and a site's is that within a sphere whose radius is about 0.4 of its atom's shortest bond.", "The values with spin–orbit coupling rest on a further run, with no atom moved and the spins started along c. All the others leave it out.", "Nearly all the compounds of Cm and Fr from which the hull is built are copies of like elements' compounds, so a missing competing phase is likelier than usual.", "The gap of a halide in r²SCAN+rVV10 is typically 25 to 35% too narrow, by our tests.", "With spin–orbit coupling a gap in r²SCAN+rVV10 is usually too narrow, so it needn't be nearer the real one than the gap without."], "caution": "Some of these results are doubtful; see the notes after them.", "values": {"magnetic_order": "ferromagnetic", "kind_of_order_is_decided_in_this_method": false, "net_moment_μB_per_formula_unit": 7.0, "magnetisation_T": 0.22, "site_moments_μB": {"Cm": 6.65}, "with_spin_orbit": {"sizes_of_spin_moments_μB": {"Cm": 6.48}, "net_spin_moment_μB_per_formula_unit": 6.83}, "without_it_on_the_same_k_points": {"sizes_of_spin_moments_μB": {"Cm": 6.65}, "net_spin_moment_μB_per_formula_unit": 7.0}, "list_of_orders": [{"order": "spins opposed in half of the Cm–Cm pairs at 8.10 Å", "energy_meV_per_magnetic_atom": -0.1}, {"order": "spins opposed in 2/3 of the Cm–Cm pairs at 8.10 Å", "energy_meV_per_magnetic_atom": 0.0}, {"order": "parallel spins", "energy_meV_per_magnetic_atom": 0}]}, "structure": {"cell": {"a": 11.461}, "sites": [["Fr", "8c", 0.25, 0.25, 0.25], ["Rb", "4a", 0, 0, 0], ["Cm", "4b", 0.5, 0.5, 0.5], ["Cl", "24e", 0.2661, 0, 0]], "relaxed_in": "r²SCAN+rVV10", "starting_structure": "a guess, made by putting other elements into another crystal's structure, with its cell estimated from like compounds, by learned potentials and a fit to DFT's volumes"}, "ground_state": {"method": "r²SCAN+rVV10", "program": "dft", "energy_above_hull_meV_per_atom": 35}, "notes_on_the_results": {"notes": ["By their coarse meshes of k-points, the list's energies can be several meV off.", "The magnetic order is undecided, since the lowest states are too close to rank with confidence. One of them has opposed spins and no net moment, and the values are for another. The spins lie 8.1 Å or more apart and hardly couple, so they would be paramagnetic at all but the lowest temperatures.", "This is the lowest state found from three collinear starts. The list's distances and energies, per Cm, are from rougher runs with fewer k-points, on the structure relaxed from parallel spins. With the full k-points, and relaxed only where that promised a gain, the best other state lies within 0.1 meV per Cm of it. The gap depends on the order: in r²SCAN+rVV10 and on the same k-points, another state, with opposed spins and no net moment, has a gap that is 0.06 eV wider."]}}